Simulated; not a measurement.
{"formula": "NaRhF4", "space_group": "P2_1/c", "property": "effective masses", "method": {"name": "r²SCAN without spin–orbit coupling or phonons, as the bare bands' conductivity masses, averaged over each edge's carriers at 300 K", "program": "The DFT code and BoltzTraP2 26.3.1"}, "notes": ["A carrier's mass is the harmonic mean over directions.", "The distance to the next band is the least at one k-point, among the states within 0.1 eV of the edge.", "Values are capped at 50 mₑ. A heavier mass is only rough, and the interpolation's noise can make it far too light.", "Coordinates of k are in the reciprocal axes of the conventional cell.", "The remaining notes are on the crystal's structure and ground state.", "In our tests on compounds of Rh, Ir, Pd, Pt or Au with oxygen or a halogen, the gap in r²SCAN was typically 30 to 50% narrower than HSE06's, which may itself be too wide."], "caution": "Some of these results are doubtful; see the notes after them.", "structure": {"cell": {"a": 7.804, "b": 5.406, "c": 7.381, "beta": 98.71}, "sites": [["Na", "4e", 0.1504, 0.231, 0.3708], ["Rh", "4e", 0.3359, 0.7413, 0.2009], ["F", "4e", 0.1151, 0.569, 0.1923], ["F", "4e", 0.2105, 0.037, 0.1131], ["F", "4e", 0.3333, 0.6091, 0.9487], ["F", "4e", 0.438, 0.0832, 0.8057]], "relaxed_in": "r²SCAN", "starting_structure": "a guess, made by putting other elements into another crystal's structure, and relaxing or resizing it with learned potentials"}, "values": {"electron_mass_mₑ": 3.0, "electron_masses_by_direction_mₑ": {"along c": 1.1, "along b": 16, "normal to the bc plane": "over 50"}, "electron_density_of_states_mass_mₑ": 11, "effective_density_of_conduction_states_at_300_K_per_cm3": 9.3e+20, "conduction_bottom_at": "near k = (0.5, 0.2, 0)", "distance_to_the_next_conduction_band_eV": 0.0, "hole_mass_mₑ": 10, "hole_masses_by_direction_mₑ": {"along c": 5.0, "along b": 17, "normal to the bc plane": 28}, "hole_density_of_states_mass_mₑ": 11, "effective_density_of_valence_states_at_300_K_per_cm3": 8.9e+20, "valence_top_at": "zone-boundary point k = (0.5, 0, 0)", "distance_to_the_next_valence_band_eV": 0.0}, "ground_state": {"method": "r²SCAN", "program": "dft", "energy_above_hull_meV_per_atom": 0, "magnetic_order": "none"}, "notes_on_the_results": {"notes": ["Electrons, whose edge lies at a point near k = (0.5, 0.2, 0): 1.07 mₑ along c, 16.2 along b and 2500 normal to the bc plane, with a harmonic mean of 3.02. Their density-of-states mass, with all bands and valleys, is 11.1 mₑ. At the edge's own wavevector, the next band lies 0.10 eV higher. Among the states within 0.1 eV of the edge, that vertical distance falls to zero.", "The valence band comes within 0.02 eV of its top at a point near k = (0.5, 0.2, 0) too.", "The gap of these bands, 1.54 eV, is well under HSE06's with spin–orbit coupling, 3.35, but HSE06 can overstate the gaps of such compounds, so either may be the nearer."], "on_the_method": {"known_error": "We have no test on bands as narrow as its electrons' and holes', whose masses depend strongly on the functional, and whose real carriers often hop as small polarons."}}, "run_times": {"this_property": ["r²SCAN single point with band energies, 5 runs (24 atoms, 32 k-points): from 8 s (bands at 55 k-points) to 50 s (bands at 320 k-points) on 16 vCPUs, summing to 2.5 min.", "r²SCAN single point with band energies (24 atoms, 32 k-points, bands at 2 k-points): 22 s on 4 vCPUs (Intel Xeon).", "BoltzTraP2, band interpolation and Boltzmann transport (24 atoms, 10 bands, 574 irreducible k-points): 7 s on 4 vCPUs (AMD EPYC).", "Together these used 42 vCPU-minutes."]}}